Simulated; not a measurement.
{"formula": "Cm(SO4)Cl", "space_group": "P2_1/c", "property": "orbital make-up of the electronic states", "method": {"name": "r²SCAN, with Löwdin's projections of the states", "program": "our DFT code", "known_error": "In our tests on 61 crystals, our DFT code and VASP agreed within 0.05 eV on a centre and 1 point on a share nine times in ten, but another choice of orbitals often changes a share by 10 to 60% of itself, and typically moves a centre by 0.1 eV, or by 0.3 for an early metal's d and 0.7 for a metal's p."}, "notes": ["Our DFT code projects the states on free atoms' orbitals, made orthogonal by Löwdin's method, and our own script averages over energy, so counts and shares are approximate.", "A shell's centre is the mean energy of the middle 80% of its filled states, over all its element's atoms, and its marks are the means around their 10% and 90% points. Its count includes its share of the bonds, so a formally empty shell has one too.", "What a shell has below the lowest energy that is counted, as in the 2s bands of N, O and F, is left out, so its count can be short.", "Energies are from the valence-band top, and states are counted down to −12 eV. A shell may have gaps between its marks, so its centre is a mean and needn't be a level. Weight in a distant band can pull a mark far out, and the centre too.", "In reality the 5f states of Cm are much changed by spin–orbit coupling and by correlation, which are left out, so their figures are only a rough guide.", "The shares of the highest filled and the lowest empty state are means over any states that are degenerate with them. Those within 0.3 eV can differ, since a flatter band nearby can outweigh that state.", "The rest of the states lies in shells that aren't named, such as most elements' outer s, or in no orbital, as between the atoms. Most metals' empty p shells aren't projected on, so their neighbours' counts and shares take in part of that weight.", "The d shell of Cm is wide enough to take in part of the neighbours' states, so its weight in the filled states can be too high.", "The remaining notes are on the crystal's structure and ground state.", "Nearly all the compounds of Cm from which the hull is built are copies of like elements' compounds, so a missing competing phase is likelier than usual.", "The gap in r²SCAN is typically 20 to 30% too narrow, by our tests.", "With spin–orbit coupling a gap in r²SCAN is usually too narrow, so it needn't be nearer the real one than the gap without.", "r²SCAN can choose the wrong magnetic order, or give one to a crystal that really has none."], "caution": "The crystal's structure or ground state is in some doubt; see the notes after the results.", "structure": {"cell": {"a": 6.625, "b": 8.01, "c": 8.553, "beta": 114.02}, "sites": [["Cm", "4e", 0.1128, 0.1937, 0.223], ["S", "4e", 0.2796, 0.5817, 0.0687], ["Cl", "4e", 0.2299, 0.0385, 0.971], ["O", "4e", 0.1315, 0.6865, 0.1189], ["O", "4e", 0.1731, 0.5809, 0.8754], ["O", "4e", 0.2911, 0.0912, 0.6277], ["O", "4e", 0.4988, 0.6555, 0.1266]], "relaxed_in": "r²SCAN", "starting_structure": "a guess, made by putting other elements into another crystal's structure, with its cell estimated from like compounds, by learned potentials and a fit to DFT's volumes"}, "values": {"filled_shells": {"Cm 6d": {"electrons_per_atom": 1.2, "centre_eV": -3.59, "lower_mark_eV": -7.7, "upper_mark_eV": -1.1}, "Cm 5f": {"electrons_per_atom": 7.1, "centre_eV": -1.04, "lower_mark_eV": -1.9, "upper_mark_eV": -0.4}, "S 3p": {"electrons_per_atom": 1.2, "centre_eV": -6.59, "lower_mark_eV": -7.0, "upper_mark_eV": -4.3}, "Cl 3p": {"electrons_per_atom": 5.4, "centre_eV": -1.49, "lower_mark_eV": -2.7, "upper_mark_eV": -0.4}, "O 2p": {"electrons_per_atom": 4.8, "centre_eV": -3.22, "lower_mark_eV": -7.1, "upper_mark_eV": -0.6}}, "shares_within_0.3_eV_of_the_valence_band_top_percent": {"Cl 3p": 43, "O 2p": 31, "Cm 5f": 24, "Cm 6d": 1, "the rest": 1}, "shares_within_0.3_eV_of_the_conduction_band_bottom_percent": {"Cm 5f": 97, "O 2p": 1, "Cm 6d": 1, "the rest": 1}, "shares_of_the_highest_filled_state_percent": {"Cl 3p": 77, "Cm 5f": 16, "O 2p": 5, "Cm 6d": 1, "the rest": 1}, "shares_of_the_lowest_empty_state_percent": {"Cm 5f": 97, "Cm 6d": 1, "the rest": 1}}, "ground_state": {"method": "r²SCAN", "program": "our DFT code", "energy_above_hull_meV_per_atom": 0, "magnetic_order": "antiferromagnetic", "kind_of_order_is_decided_in_this_method": false}, "notes_on_the_results": {"notes": ["The remaining notes are on the crystal's structure and ground state.", "The magnetic order is undecided, since the lowest states are too close to rank with confidence.", "The gap depends on the order: in r²SCAN and on the same k-points, another state, with a net moment of 3.5 μB per formula unit, has a gap that is 0.13 eV narrower."]}, "run_times": {"this_property": ["Our DFT code, r²SCAN single point with density of states (28 atoms, 48 k-points, 441-point k-mesh for the density of states, spin-polarised): 4.7 min on 16 vCPUs (Intel Xeon)."]}}